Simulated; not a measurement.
{"material": "P6₃/mmc MoS₂(0001) on Fm-3m PbF₂(111)", "family": "junctions of semiconductors and insulators", "design": {"substrate": "PbF2", "film": "MoS2", "fit": 1}, "method": "One abrupt interface between two stoichiometric slabs in vacuum, at 0 K, with the film strained to the substrate. Indices are on the axes of each space group's standard setting. Each crystal was relaxed beforehand in r²SCAN+rVV10 in VASP. The learned potential PET-MAD ranked its faces and endings, and with D3 chose the arrangement, and but for magnetic metals and some other magnets set the film's thinning and inner displacements and each slab's far face, which DFT holds as they are. r²SCAN+rVV10 in our DFT code (PAW, 480 eV, dipole correction) relaxed up to 6 Å on each side of the interface, and the same atoms of each slab alone, for up to three pairs of endings. The values are those of the pair with the highest work of separation less the cost of its two cuts, which is the potential's less what the bare slabs gain in DFT. Band edges are those of the unstrained bulk crystals in HSE06, plus any spin–orbit shift, lined up by the atoms' potentials in each slab's middle, and followed to the interface along any field there. The spin–orbit shifts of PbF₂ are HSE06's own, on that build. They're how far the whole zone's edges move, against the mean potential, when the coupling is turned on. The spin–orbit shifts of MoS₂ are from r²SCAN in VASP.", "check_against_measurements": {"summary": "The valence offsets were compared with published measurements on 103 pairs, whatever face was measured, and the conduction offsets on 40, many of them derived from measured gaps. They were 0.91 and 0.93 eV off (root mean square). Half of the valence offsets were within 0.38 eV, but 19 missed by over 1 eV, and the worst by 3.9 eV. Sorted afterwards, those with a face that is said to be made neutral by a partly filled plane, or with a warning of a field, did no better than predicting no change, and those with a gap of over 6 eV were about 1.2 eV off. The work and the dipole are unchecked. About a fifth of the library was added after this comparison: most of its magnets, ordered alloys and semimetals, every crystal of over 24 atoms, and those with Pr, Nd or a noble gas.", "properties": {"valence offset": {"bar": "missed, with a mean error in a change of 0.92 eV, against a bar of 0.35 and 1.76 for predicting no change", "least_change_taken_as_resolved": "0.95 eV"}, "conduction offset": {"bar": "missed, with a mean error in a change of 0.70 eV, against a bar of 0.35 and 1.42 for predicting no change", "least_change_taken_as_resolved": "0.95 eV"}}}, "known_limit": "Our DFT code often warns that a k-mesh, which is shifted off Γ, lacks the crystal's symmetry. For 107 bulk crystals with that warning, the HSE06 gaps were within 0.1 eV of VASP's. Its effect on the slabs is untested.", "warnings": ["Nothing tests how far the two crystals would react in time, or whether this interface could be grown. Other faces, endings or oxygen contents can give very different values."], "caution": "Some of these results are doubtful; see the notes after them.", "substrate": {"formula": "PbF2", "space_group": "Fm-3m", "lattice_lengths_A": [5.894, 5.894, 5.894], "face": "(111)", "cells_in_the_ending": 1, "outer_planes_before_relaxing": "F, Pb at 0.9 Å, F at 1.7 Å", "on_the_relaxed_bare_face": "each element's outermost atom lies at a depth of 0.0 Å for F and 0.7 Å for Pb", "hse06_gap_eV": 5.32, "r2scan_rvv10_gap_without_spin_orbit_coupling_eV": 4.88, "spin_orbit_coupling_included": true, "bare_ionisation_energy_eV": 7.55, "bare_electron_affinity_eV": 2.23}, "film": {"formula": "MoS2", "space_group": "P6_3/mmc", "lattice_lengths_A": [3.175, 3.175, 12.402], "face": "(0001)", "cells_in_the_ending": 1, "outer_planes_before_relaxing": "S, Mo at 1.6 Å", "on_the_relaxed_bare_face": "each element's outermost atom lies at a depth of 0.0 Å for S and 1.6 Å for Mo", "note": "The lattice lengths are the unstrained crystal's, and the bare levels the strained film's.", "hse06_gap_eV": 1.45, "r2scan_rvv10_gap_without_spin_orbit_coupling_eV": 1.01, "spin_orbit_coupling_included": true, "bare_ionisation_energy_eV": 5.69, "bare_electron_affinity_eV": 4.25}, "fit": "7 cells of MoS₂(0001) on 4 of PbF₂(111), with [1-540] along [10-1], in 60.2 Å² and 156 atoms; the film is strained by −0.8% and −0.8% in the plane and +1.0% along its normal", "values": {"valence_offset_eV": 1.77, "conduction_offset_eV": -2.11, "work_of_separation_J_per_m2": 0.3, "shortest_distance_across_A": 3.01, "interface_dipole_eV": -0.08, "alignment": "straddling (type I), with the lower conduction edge in MoS₂ and the higher valence edge in MoS₂"}, "standard_errors": {}, "definitions": {"valence_offset_eV": "The film's valence edge less the substrate's.", "conduction_offset_eV": "The film's conduction edge less the substrate's.", "work_of_separation_J_per_m2": "The energy to part the interface into two relaxed slabs, with the film still strained.", "shortest_distance_across_A": "The shortest distance between an atom of the substrate and one of the film.", "interface_dipole_eV": "How far joining raises the film's levels against the substrate's, from where a common vacuum level puts them."}, "search": ["the learned potential PET-MAD, with D3's dispersion, relaxed 32 placings, and has a work of separation of 0.30 J/m² for this one", "PbF₂ ends, before relaxing and in one cell of its face, in F, Pb at 0.9 Å, F at 1.7 Å", "MoS₂ ends, before relaxing and in one cell of its face, in S, Mo at 1.6 Å"], "other_endings": [], "bonding": "shortest distance across 3.01 Å (S–F, the film's atom first); contacts within 1.17 times their covalent radii and 0.7 Å of both atoms' shortest: none", "structure": {"cell_A": [[8.335, 0.0, 0.0], [-4.168, 7.218, 0.0], [0.0, 0.0, 56.0]], "symbols": "F Pb F F Pb F F Pb F F Pb F F Pb F F Pb F F Pb F F Pb F F Pb F F Pb F F Pb F F Pb F F Pb F F Pb F F Pb F F Pb F F Pb F F Pb F F Pb F F Pb F F Pb F F Pb F F Pb F F Pb F S Mo S S Mo S S Mo S S Mo S S Mo S S Mo S S Mo S S Mo S S Mo S S Mo S S Mo S S Mo S S Mo S S Mo S S Mo S S Mo S S Mo S S Mo S S Mo S S Mo S S Mo S S Mo S S Mo S S Mo S S Mo S S Mo S S Mo S S Mo S", "substrate_atoms": 72, "positions_from_the_learned_potential_A": [[-0.0, 0.01, 6.55], [2.08, 1.21, 7.22], [-0.0, 2.41, 8.14], [2.09, 1.21, 9.68], [-0.0, 2.41, 10.6], [-0.0, 0.0, 11.47], [0.0, 2.41, 13.17], [-0.0, 0.0, 14.02], [2.08, 1.2, 14.88], [-0.0, 0.0, 16.58], [2.08, 1.2, 17.43], [0.0, 2.41, 18.28], [2.08, 1.2, 19.98], [-0.0, 2.41, 20.85], [4.16, 7.22, 21.76], [0.01, 2.4, 23.3], [8.33, 0.01, 24.23], [2.05, 1.2, 24.88], [-2.08, 3.62, 6.55], [-0.01, 4.82, 7.22], [-2.08, 6.02, 8.14], [0.0, 4.82, 9.68], [-2.09, 6.02, 10.6], [-2.08, 3.61, 11.47], [-2.08, 6.02, 13.17], [-2.08, 3.61, 14.02], [-0.0, 4.81, 14.88], [-2.08, 3.61, 16.58], [0.0, 4.81, 17.43], [-2.08, 6.02, 18.28], [0.0, 4.81, 19.98], [-2.09, 6.02, 20.86], [6.25, 3.61, 21.76], [-2.05, 6.04, 23.3], [-2.08, 3.61, 24.22], [-0.01, 4.81, 24.87], [4.17, 0.01, 6.55], [6.24, 1.21, 7.22], [4.17, 2.41, 8.14], [6.25, 1.21, 9.68], [4.16, 2.41, 10.6], [4.17, 0.0, 11.47], [4.17, 2.41, 13.17], [4.17, 0.0, 14.02], [6.25, 1.2, 14.88], [4.17, 0.0, 16.58], [6.25, 1.2, 17.43], [4.17, 2.41, 18.28], [6.25, 1.2, 19.98], [4.16, 2.4, 20.86], [4.17, 0.0, 21.76], [4.15, 2.37, 23.31], [4.15, 0.0, 24.25], [6.27, 1.22, 24.88], [2.08, 3.62, 6.55], [4.16, 4.82, 7.22], [2.08, 6.02, 8.14], [4.17, 4.82, 9.68], [2.08, 6.02, 10.6], [2.08, 3.61, 11.47], [2.08, 6.02, 13.17], [2.08, 3.61, 14.02], [4.17, 4.81, 14.88], [2.08, 3.61, 16.58], [4.17, 4.81, 17.43], [2.08, 6.02, 18.28], [4.17, 4.81, 19.98], [2.08, 6.02, 20.86], [2.08, 3.61, 21.77], [2.05, 6.02, 23.31], [2.07, 3.6, 24.23], [4.18, 4.8, 24.73], [2.05, 0.51, 49.45], [-1.52, 6.01, 47.89], [2.05, 0.51, 46.32], [-1.52, 6.01, 43.27], [2.05, 0.51, 41.71], [-1.52, 6.01, 40.15], [2.04, 0.51, 37.0], [-1.53, 6.01, 35.44], [2.04, 0.51, 33.88], [-1.52, 6.01, 30.85], [2.05, 0.52, 29.29], [-1.52, 6.01, 27.73], [-0.33, 2.57, 49.45], [0.26, 0.85, 47.89], [-0.33, 2.57, 46.32], [0.27, 0.85, 43.27], [-0.33, 2.57, 41.71], [0.27, 0.85, 40.15], [-0.34, 2.57, 37.0], [0.26, 0.85, 35.44], [-0.34, 2.57, 33.88], [0.26, 0.86, 30.86], [-0.33, 2.57, 29.3], [0.26, 0.86, 27.74], [3.24, 6.69, 49.45], [3.83, 4.97, 47.89], [3.24, 6.69, 46.32], [3.84, 4.98, 43.27], [3.24, 6.69, 41.71], [3.84, 4.98, 40.15], [3.23, 6.7, 37.0], [3.83, 4.98, 35.44], [3.23, 6.7, 33.88], [3.83, 4.98, 30.86], [3.24, 6.7, 29.3], [3.83, 4.98, 27.75], [5.62, 4.63, 49.45], [6.22, 2.91, 47.89], [5.62, 4.63, 46.32], [6.22, 2.91, 43.27], [5.62, 4.63, 41.71], [6.22, 2.91, 40.15], [5.62, 4.63, 37.0], [6.21, 2.91, 35.44], [5.62, 4.63, 33.88], [6.22, 2.92, 30.86], [5.62, 4.63, 29.3], [6.22, 2.92, 27.73], [5.03, 1.54, 49.45], [1.45, 7.04, 47.89], [5.03, 1.54, 46.32], [1.46, 7.04, 43.27], [5.03, 1.54, 41.71], [1.46, 7.04, 40.15], [5.02, 1.54, 37.0], [1.45, 7.04, 35.44], [5.02, 1.54, 33.88], [1.45, 7.04, 30.86], [5.03, 1.54, 29.3], [1.46, 7.03, 27.73], [0.26, 5.66, 49.45], [0.86, 3.94, 47.89], [0.26, 5.66, 46.32], [0.86, 3.94, 43.27], [0.27, 5.66, 41.71], [0.86, 3.95, 40.15], [0.26, 5.66, 37.0], [0.85, 3.95, 35.44], [0.26, 5.66, 33.88], [0.86, 3.94, 30.86], [0.27, 5.65, 29.29], [0.87, 3.94, 27.74], [2.64, 3.6, 49.45], [3.24, 1.88, 47.89], [2.64, 3.6, 46.32], [3.24, 1.88, 43.27], [2.65, 3.6, 41.71], [3.24, 1.88, 40.15], [2.64, 3.6, 37.0], [3.23, 1.88, 35.44], [2.64, 3.6, 33.88], [3.24, 1.89, 30.86], [2.64, 3.6, 29.31], [3.24, 1.9, 27.74]], "relaxed_positions_A": [[-0.0, 0.01, 6.55], [2.08, 1.21, 7.22], [-0.0, 2.41, 8.14], [2.09, 1.21, 9.68], [-0.0, 2.41, 10.6], [0.0, 0.0, 11.47], [0.0, 2.41, 13.17], [0.0, 0.0, 14.02], [2.08, 1.2, 14.88], [0.0, 0.0, 16.58], [2.08, 1.2, 17.43], [0.0, 2.41, 18.28], [2.08, 1.2, 19.98], [-0.0, 2.41, 20.83], [4.15, 7.22, 21.76], [0.01, 2.4, 23.29], [8.33, 0.01, 24.19], [2.06, 1.2, 24.83], [-2.08, 3.62, 6.55], [-0.01, 4.82, 7.22], [-2.08, 6.02, 8.14], [0.0, 4.82, 9.68], [-2.09, 6.02, 10.6], [-2.08, 3.61, 11.47], [-2.08, 6.02, 13.17], [-2.08, 3.61, 14.02], [0.0, 4.81, 14.88], [-2.08, 3.61, 16.58], [0.0, 4.81, 17.43], [-2.08, 6.02, 18.28], [0.0, 4.81, 19.98], [-2.08, 6.02, 20.84], [6.25, 3.61, 21.74], [-2.06, 6.04, 23.29], [-2.08, 3.6, 24.18], [-0.02, 4.81, 24.83], [4.17, 0.01, 6.55], [6.24, 1.21, 7.22], [4.17, 2.41, 8.14], [6.25, 1.21, 9.68], [4.16, 2.41, 10.6], [4.17, 0.0, 11.47], [4.17, 2.41, 13.17], [4.17, 0.0, 14.02], [6.25, 1.2, 14.88], [4.17, 0.0, 16.58], [6.25, 1.2, 17.43], [4.17, 2.41, 18.28], [6.25, 1.2, 19.98], [4.17, 2.4, 20.83], [4.17, 0.01, 21.75], [4.15, 2.37, 23.29], [4.17, -0.01, 24.21], [6.27, 1.22, 24.85], [2.08, 3.62, 6.55], [4.16, 4.82, 7.22], [2.08, 6.02, 8.14], [4.17, 4.82, 9.68], [2.08, 6.02, 10.6], [2.08, 3.61, 11.47], [2.08, 6.02, 13.17], [2.08, 3.61, 14.02], [4.17, 4.81, 14.88], [2.08, 3.61, 16.58], [4.17, 4.81, 17.43], [2.08, 6.02, 18.28], [4.17, 4.81, 19.98], [2.08, 6.02, 20.84], [2.08, 3.61, 21.76], [2.06, 6.04, 23.29], [2.07, 3.62, 24.18], [4.19, 4.8, 24.68], [2.06, 0.51, 49.49], [-1.51, 6.01, 47.93], [2.06, 0.51, 46.37], [-1.51, 6.01, 43.32], [2.06, 0.51, 41.76], [-1.51, 6.01, 40.19], [2.05, 0.51, 37.05], [-1.52, 6.01, 35.49], [2.05, 0.51, 33.92], [-1.51, 6.01, 30.77], [2.06, 0.51, 29.21], [-1.52, 6.01, 27.64], [-0.32, 2.57, 49.49], [0.27, 0.85, 47.93], [-0.32, 2.57, 46.37], [0.28, 0.85, 43.32], [-0.32, 2.57, 41.76], [0.28, 0.86, 40.19], [-0.33, 2.57, 37.05], [0.27, 0.86, 35.49], [-0.33, 2.57, 33.92], [0.27, 0.85, 30.78], [-0.33, 2.57, 29.21], [0.27, 0.85, 27.65], [3.25, 6.7, 49.49], [3.84, 4.98, 47.93], [3.25, 6.7, 46.37], [3.85, 4.98, 43.32], [3.25, 6.7, 41.76], [3.85, 4.98, 40.19], [3.24, 6.7, 37.05], [3.84, 4.98, 35.49], [3.24, 6.7, 33.92], [3.84, 4.98, 30.78], [3.24, 6.69, 29.22], [3.83, 4.98, 27.67], [5.63, 4.64, 49.49], [6.22, 2.92, 47.93], [5.63, 4.64, 46.37], [6.23, 2.92, 43.32], [5.63, 4.64, 41.76], [6.23, 2.92, 40.19], [5.63, 4.64, 37.05], [6.22, 2.92, 35.49], [5.63, 4.64, 33.92], [6.22, 2.92, 30.78], [5.62, 4.64, 29.22], [6.22, 2.92, 27.65], [5.04, 1.54, 49.49], [1.46, 7.04, 47.93], [5.03, 1.54, 46.37], [1.47, 7.04, 43.32], [5.04, 1.54, 41.76], [1.47, 7.04, 40.19], [5.03, 1.54, 37.05], [1.46, 7.04, 35.49], [5.03, 1.54, 33.92], [1.45, 7.04, 30.78], [5.03, 1.54, 29.21], [1.46, 7.03, 27.65], [0.27, 5.67, 49.49], [0.87, 3.95, 47.93], [0.27, 5.67, 46.37], [0.87, 3.95, 43.32], [0.28, 5.67, 41.76], [0.87, 3.95, 40.19], [0.27, 5.67, 37.05], [0.86, 3.95, 35.49], [0.27, 5.67, 33.92], [0.86, 3.94, 30.78], [0.27, 5.66, 29.21], [0.87, 3.94, 27.66], [2.65, 3.6, 49.49], [3.25, 1.88, 47.93], [2.65, 3.6, 46.37], [3.25, 1.89, 43.32], [2.66, 3.6, 41.76], [3.25, 1.89, 40.19], [2.65, 3.61, 37.05], [3.24, 1.89, 35.49], [2.65, 3.61, 33.92], [3.24, 1.88, 30.78], [2.65, 3.6, 29.22], [3.25, 1.89, 27.65]], "largest_force_eV_per_A": 0.112}, "notes_on_the_results": {"warnings": ["The comparison with measurements had no search of the whole zone, and took every spin–orbit shift from r²SCAN, so it doesn't test how the edges of PbF₂ are found here."]}, "run_times": ["structure search with the learned potential PET-MAD and D3 (156 atoms): 430 s on 16 vCPUs (AMD EPYC).", "r²SCAN+rVV10 potentials and edges of a bulk crystal in our DFT code, 2 runs (3 to 6 atoms): 5 s each on 16 vCPUs (AMD EPYC, Intel Xeon).", "HSE06 band edges of a bulk crystal in our DFT code, 2 runs (3 to 6 atoms): 6 s each on 16 vCPUs (AMD EPYC).", "r²SCAN+rVV10 relaxation of a slab in our DFT code, 3 runs (72 to 156 atoms): 33 to 394 s each on 16 vCPUs (AMD EPYC).", "r²SCAN+rVV10 single point of a slab in our DFT code, 3 runs (72 to 156 atoms): 56 to 249 s each on 16 vCPUs (AMD EPYC).", "HSE06 band edges of PbF₂, at listed points and over the zone, in our DFT code (3 atoms): 8 s on 16 vCPUs (AMD EPYC).", "HSE06 band edges of PbF₂ over the zone, without and with spin–orbit coupling, each started from r²SCAN, in our DFT code (3 atoms): 28 s on 16 vCPUs (Intel Xeon).", "HSE06 band edges of MoS₂, at listed points and over the zone, in our DFT code (6 atoms): 10 s on 16 vCPUs (AMD EPYC)."]}